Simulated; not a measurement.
{"material": "I-42m Cu₂ZnGeS₄(001) on I4₁/a SrWO₄(001)", "family": "junctions of semiconductors and insulators", "design": {"substrate": "SrWO4", "film": "Cu2ZnGeS4", "fit": 1}, "method": "One abrupt interface between two stoichiometric slabs in vacuum, at 0 K, with the film strained to the substrate. Indices are on the axes of each space group's standard setting. Each crystal was relaxed beforehand in r²SCAN+rVV10 in VASP. The learned potential PET-MAD ranked its faces and endings, and with D3 chose the arrangement, and but for magnetic metals and some other magnets set the film's thinning and inner displacements and each slab's far face, which DFT holds as they are. r²SCAN+rVV10 in our DFT code (PAW, 480 eV, dipole correction) relaxed up to 6 Å on each side of the interface, and the same atoms of each slab alone, for up to three pairs of endings. The values are those of the pair with the highest work of separation less the cost of its two cuts, which is the potential's less what the bare slabs gain in DFT. Band edges are those of the unstrained bulk crystals in HSE06, plus any spin–orbit shift from r²SCAN in VASP, lined up by the atoms' potentials in each slab's middle, and followed to the interface along any field there.", "check_against_measurements": {"summary": "The valence offsets were compared with published measurements on 103 pairs, whatever face was measured, and the conduction offsets on 40, many of them derived from measured gaps. They were 0.91 and 0.93 eV off (root mean square). Half of the valence offsets were within 0.38 eV, but 19 missed by over 1 eV, and the worst by 3.9 eV. Sorted afterwards, those with a face that is said to be made neutral by a partly filled plane, or with a warning of a field, did no better than predicting no change, and those with a gap of over 6 eV were about 1.2 eV off. The work and the dipole are unchecked. About a fifth of the library was added after this comparison: most of its magnets, ordered alloys and semimetals, every crystal of over 24 atoms, and those with Pr, Nd or a noble gas.", "properties": {"valence offset": {"bar": "missed, with a mean error in a change of 0.92 eV, against a bar of 0.35 and 1.76 for predicting no change", "least_change_taken_as_resolved": "0.95 eV"}, "conduction offset": {"bar": "missed, with a mean error in a change of 0.70 eV, against a bar of 0.35 and 1.42 for predicting no change", "least_change_taken_as_resolved": "0.95 eV"}}}, "warnings": ["Nothing tests how far the two crystals would react in time, or whether this interface could be grown. Other faces, endings or oxygen contents can give very different values."], "caution": "Some of these results are doubtful; see the notes after them.", "substrate": {"formula": "SrWO4", "space_group": "I4_1/a", "lattice_lengths_A": [5.406, 5.406, 11.843], "face": "(001)", "cells_in_the_ending": 1, "outer_planes_before_relaxing": "O₂, SrW at 1.0 Å, O₂ at 2.0 Å, O₂ at 3.0 Å", "on_the_relaxed_bare_face": "each element's outermost atom lies at a depth of 0.0 Å for O, 0.9 Å for Sr and 1.0 Å for W", "hse06_gap_eV": 5.95, "r2scan_rvv10_gap_without_spin_orbit_coupling_eV": 4.91, "spin_orbit_coupling_included": true, "bare_ionisation_energy_eV": 8.27, "bare_electron_affinity_eV": 2.32}, "film": {"formula": "Cu2ZnGeS4", "space_group": "I-42m", "lattice_lengths_A": [5.262, 5.262, 10.58], "face": "(001)", "cells_in_the_ending": 1, "outer_planes_before_relaxing": "Cu, S₂ at 1.3 Å, ZnGe at 2.6 Å (the cut goes through a plane of Cu₂, and leaves it partly filled, with Cu)", "on_the_relaxed_bare_face": "each element's outermost atom lies at a depth of 0.0 Å for Cu, 0.2 Å for S, 1.6 Å for Zn and 1.6 Å for Ge", "note": "The lattice lengths are the unstrained crystal's, and the bare levels the strained film's.", "hse06_gap_eV": 1.66, "r2scan_rvv10_gap_without_spin_orbit_coupling_eV": 0.8, "spin_orbit_coupling_included": true, "bare_ionisation_energy_eV": 5.49, "bare_electron_affinity_eV": 3.82}, "fit": "1 cell of Cu₂ZnGeS₄(001) on 1 of SrWO₄(001), with [010] along [100], in 29.2 Å² and 82 atoms; the film is strained by +2.7% and +2.7% in the plane and −3.5% along its normal", "values": {"valence_offset_eV": 3.42, "conduction_offset_eV": -0.87, "work_of_separation_J_per_m2": 0.67, "shortest_distance_across_A": 2.22, "interface_dipole_eV": 0.63, "alignment": "straddling (type I), with the lower conduction edge in Cu₂ZnGeS₄ and the higher valence edge in Cu₂ZnGeS₄"}, "standard_errors": {}, "definitions": {"valence_offset_eV": "The film's valence edge less the substrate's.", "conduction_offset_eV": "The film's conduction edge less the substrate's.", "work_of_separation_J_per_m2": "The energy to part the interface into two relaxed slabs, with the film still strained.", "shortest_distance_across_A": "The shortest distance between an atom of the substrate and one of the film.", "interface_dipole_eV": "How far joining raises the film's levels against the substrate's, from where a common vacuum level puts them."}, "search": ["the learned potential PET-MAD, with D3's dispersion, relaxed 32 placings, and has a work of separation of 0.70 J/m² for this one", "SrWO₄ ends, before relaxing and in one cell of its face, in O₂, SrW at 1.0 Å, O₂ at 2.0 Å, O₂ at 3.0 Å", "Cu₂ZnGeS₄ ends, before relaxing and in one cell of its face, in Cu, S₂ at 1.3 Å, ZnGe at 2.6 Å (the cut goes through a plane of Cu₂, and leaves it partly filled, with Cu)"], "other_endings": [], "bonding": "shortest distance across 2.22 Å (Cu–O, the film's atom first); contacts within 1.17 times their covalent radii and 0.7 Å of both atoms' shortest: Cu–O 6.8 per nm² at 2.22–2.23 Å, S–Sr 6.8 per nm² at 3.39–3.40 Å", "structure": {"cell_A": [[5.406, 0.0, 0.0], [0.0, 5.406, 0.0], [0.0, 0.0, 60.48]], "symbols": "O O Sr W O O O O Sr W O O O O Sr W O O O O Sr W O O O O Sr W O O O O Sr W O O O O Sr W O O Cu S S Zn Ge S S Cu Cu S S Zn Ge S S Cu Cu S S Zn Ge S S Cu Cu S S Zn Ge S S Cu Cu S S Zn Ge S S Cu", "substrate_atoms": 42, "positions_from_the_learned_potential_A": [[0.85, 4.23, 7.75], [4.55, 1.18, 7.75], [2.7, 2.7, 8.7], [5.4, 0.0, 8.75], [4.11, 4.53, 9.66], [1.29, 0.87, 9.67], [1.27, 3.52, 10.65], [4.13, 1.89, 10.65], [2.7, 0.0, 11.63], [5.4, 2.7, 11.62], [4.63, 3.96, 12.61], [0.78, 1.45, 12.61], [3.48, 1.43, 13.61], [1.93, 3.98, 13.61], [0.0, 0.0, 14.6], [2.7, 2.7, 14.6], [1.43, 1.93, 15.59], [3.98, 3.48, 15.59], [3.98, 0.78, 16.57], [1.43, 4.63, 16.57], [0.0, 2.7, 17.56], [2.7, 0.0, 17.56], [1.93, 1.27, 18.55], [3.48, 4.13, 18.55], [0.78, 4.13, 19.54], [4.63, 1.27, 19.54], [2.7, 2.7, 20.52], [0.0, 0.0, 20.52], [4.13, 4.63, 21.51], [1.27, 0.78, 21.51], [1.26, 3.48, 22.54], [4.14, 1.93, 22.54], [2.7, 0.0, 23.47], [5.41, 2.7, 23.52], [4.6, 3.96, 24.51], [0.81, 1.45, 24.51], [3.54, 1.39, 25.46], [1.88, 4.02, 25.48], [0.0, 0.0, 26.49], [2.71, 2.7, 26.36], [1.48, 1.9, 27.37], [3.95, 3.49, 27.37], [5.4, 2.69, 52.73], [4.0, 4.24, 52.51], [1.42, 1.15, 52.51], [2.71, 2.69, 51.21], [0.0, 5.4, 51.17], [4.11, 1.31, 49.85], [1.31, 4.09, 49.85], [2.71, 5.4, 48.62], [0.01, 2.7, 48.6], [1.4, 1.39, 47.36], [4.01, 4.0, 47.36], [0.0, 5.4, 46.05], [2.71, 2.69, 46.05], [1.4, 4.0, 44.75], [4.02, 1.39, 44.75], [0.01, 2.7, 43.5], [2.71, 5.4, 43.5], [4.11, 4.09, 42.26], [1.31, 1.3, 42.26], [2.71, 2.69, 40.95], [0.0, 5.4, 40.95], [4.11, 1.3, 39.64], [1.31, 4.1, 39.64], [2.71, 5.4, 38.4], [0.01, 2.7, 38.39], [1.4, 1.39, 37.15], [4.01, 4.0, 37.15], [0.0, 5.4, 35.84], [2.71, 2.69, 35.84], [1.4, 4.0, 34.54], [4.02, 1.39, 34.54], [0.01, 2.69, 33.3], [2.71, 5.39, 33.28], [4.11, 4.06, 32.05], [1.33, 1.33, 32.04], [2.72, 2.7, 30.65], [0.01, 5.4, 30.77], [4.04, 1.12, 29.42], [1.38, 4.26, 29.42], [5.4, 2.7, 28.82]], "relaxed_positions_A": [[0.85, 4.23, 7.75], [4.55, 1.18, 7.75], [2.7, 2.7, 8.7], [5.4, 0.0, 8.75], [4.11, 4.53, 9.66], [1.29, 0.87, 9.67], [1.27, 3.52, 10.65], [4.13, 1.89, 10.65], [2.7, 0.0, 11.63], [5.4, 2.7, 11.62], [4.63, 3.96, 12.61], [0.78, 1.45, 12.61], [3.48, 1.43, 13.61], [1.93, 3.98, 13.61], [0.0, 0.0, 14.6], [2.7, 2.7, 14.6], [1.43, 1.93, 15.59], [3.98, 3.48, 15.59], [3.98, 0.78, 16.57], [1.43, 4.63, 16.57], [0.0, 2.7, 17.56], [2.7, 0.0, 17.56], [1.93, 1.27, 18.55], [3.48, 4.13, 18.55], [0.78, 4.13, 19.54], [4.63, 1.27, 19.54], [2.7, 2.7, 20.52], [0.0, 0.0, 20.52], [4.13, 4.63, 21.51], [1.27, 0.78, 21.51], [1.25, 3.48, 22.51], [4.16, 1.92, 22.51], [2.7, -0.0, 23.47], [5.41, 2.7, 23.52], [4.59, 3.96, 24.5], [0.82, 1.45, 24.5], [3.56, 1.4, 25.41], [1.85, 4.01, 25.41], [0.0, -0.0, 26.5], [2.71, 2.7, 26.31], [1.49, 1.9, 27.33], [3.93, 3.5, 27.33], [5.4, 2.69, 52.73], [4.0, 4.25, 52.51], [1.42, 1.15, 52.51], [2.71, 2.7, 51.21], [0.01, 5.4, 51.17], [4.11, 1.31, 49.85], [1.31, 4.09, 49.85], [2.71, 5.4, 48.62], [0.01, 2.7, 48.59], [1.4, 1.39, 47.36], [4.01, 4.0, 47.36], [0.01, 5.4, 46.05], [2.71, 2.69, 46.05], [1.41, 4.0, 44.74], [4.02, 1.39, 44.74], [0.01, 2.7, 43.5], [2.71, 5.4, 43.5], [4.11, 4.09, 42.25], [1.31, 1.3, 42.26], [2.71, 2.69, 40.94], [0.01, 5.4, 40.95], [4.11, 1.3, 39.64], [1.32, 4.1, 39.64], [2.71, 5.4, 38.39], [0.01, 2.7, 38.39], [1.4, 1.39, 37.15], [4.01, 4.0, 37.15], [0.01, 5.4, 35.84], [2.71, 2.69, 35.84], [1.41, 4.0, 34.53], [4.02, 1.39, 34.53], [0.01, 2.7, 33.29], [2.71, 5.4, 33.28], [4.1, 4.07, 32.04], [1.32, 1.32, 32.04], [2.71, 2.7, 30.65], [0.01, 5.4, 30.76], [4.04, 1.13, 29.39], [1.38, 4.26, 29.39], [5.41, 2.7, 28.78]], "largest_force_eV_per_A": 0.04}, "notes_on_the_results": {"known_limit": "Our DFT code often warns that a k-mesh, which is shifted off Γ, lacks the crystal's symmetry. For 107 bulk crystals with that warning, the HSE06 gaps were within 0.1 eV of VASP's. Its effect on the slabs is untested. ", "warnings": ["Cu₂ZnGeS₄'s bare levels, and so the dipole, are those of its partly filled plane, and may be far from a real surface's. So may the line-up, where the crystals hardly bond."]}, "run_times": ["structure search with the learned potential PET-MAD and D3 (82 atoms): 269 s on 16 vCPUs (Intel Xeon).", "r²SCAN+rVV10 potentials and edges of a bulk crystal in our DFT code, 2 runs (8 to 12 atoms): 6 to 7 s each on 16 vCPUs (AMD EPYC).", "HSE06 band edges of a bulk crystal in our DFT code, 2 runs (8 to 12 atoms): 15 to 18 s each on 16 vCPUs (AMD EPYC, Intel Xeon).", "r²SCAN+rVV10 relaxation of a slab in our DFT code, 3 runs (40 to 82 atoms): 38 to 510 s each on 16 vCPUs (AMD EPYC, Intel Xeon).", "r²SCAN+rVV10 single point of a slab in our DFT code, 3 runs (40 to 82 atoms): 16 to 210 s each on 16 vCPUs (AMD EPYC, Intel Xeon)."]}